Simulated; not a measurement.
{"material": "P-4m2 AlInAs₂(100) [zincblende (110)] on Immm Sr₂PdO₃(001)", "family": "junctions of semiconductors and insulators", "design": {"substrate": "Sr2PdO3", "film": "AlInAs2", "fit": 1}, "method": "One abrupt interface between two stoichiometric slabs in vacuum, at 0 K, with the film strained to the substrate. Indices are on the axes of each space group's standard setting. Each crystal was relaxed beforehand in r²SCAN+rVV10 in VASP. The learned potential PET-MAD ranked its faces and endings, and with D3 chose the arrangement, and but for magnetic metals and some other magnets set the film's thinning and inner displacements and each slab's far face, which DFT holds as they are. r²SCAN+rVV10 in our DFT code (PAW, 480 eV, dipole correction) relaxed up to 6 Å on each side of the interface, and the same atoms of each slab alone, for up to three pairs of endings. The values are those of the pair with the highest work of separation less the cost of its two cuts, which is the potential's less what the bare slabs gain in DFT. Band edges are those of the unstrained bulk crystals in HSE06, plus any spin–orbit shift from r²SCAN in VASP, lined up by the atoms' potentials in each slab's middle, and followed to the interface along any field there.", "check_against_measurements": {"summary": "The valence offsets were compared with published measurements on 103 pairs, whatever face was measured, and the conduction offsets on 40, many of them derived from measured gaps. They were 0.91 and 0.93 eV off (root mean square). Half of the valence offsets were within 0.38 eV, but 19 missed by over 1 eV, and the worst by 3.9 eV. Sorted afterwards, those with a face that is said to be made neutral by a partly filled plane, or with a warning of a field, did no better than predicting no change, and those with a gap of over 6 eV were about 1.2 eV off. The work and the dipole are unchecked. About a fifth of the library was added after this comparison: most of its magnets, ordered alloys and semimetals, every crystal of over 24 atoms, and those with Pr, Nd or a noble gas.", "properties": {"valence offset": {"bar": "missed, with a mean error in a change of 0.92 eV, against a bar of 0.35 and 1.76 for predicting no change", "least_change_taken_as_resolved": "0.95 eV"}, "conduction offset": {"bar": "missed, with a mean error in a change of 0.70 eV, against a bar of 0.35 and 1.42 for predicting no change", "least_change_taken_as_resolved": "0.95 eV"}}}, "known_limit": "Our DFT code often warns that a k-mesh, which is shifted off Γ, lacks the crystal's symmetry. For 107 bulk crystals with that warning, the HSE06 gaps were within 0.1 eV of VASP's. Its effect on the slabs is untested.", "warnings": ["Under this face, AlInAs₂'s ordered cell has planes with unlike shares of In and Al, where a random alloy's are alike. So its bare levels and the values belong to this ordering and ending, and needn't be the alloy's.", "AlInAs₂ is a small ordered cell, which stands for a crystal whose mixed atoms are usually disordered. Its gap and band edges may differ from a random one's by a few tenths of an eV.", "Nothing tests how far the two crystals would react in time, or whether this interface could be grown. Other faces, endings or oxygen contents can give very different values."], "substrate": {"formula": "Sr2PdO3", "space_group": "Immm", "lattice_lengths_A": [3.518, 3.992, 12.779], "face": "(001)", "cells_in_the_ending": 1, "outer_planes_before_relaxing": "SrO, PdO at 2.0 Å", "on_the_relaxed_bare_face": "each element's outermost atom lies at a depth of 0.0 Å for O, 0.2 Å for Sr and 2.0 Å for Pd", "hse06_gap_eV": 2.03, "r2scan_rvv10_gap_without_spin_orbit_coupling_eV": 0.57, "spin_orbit_coupling_included": true, "bare_ionisation_energy_eV": 3.9, "bare_electron_affinity_eV": 1.87}, "film": {"formula": "AlInAs2", "space_group": "P-4m2", "lattice_lengths_A": [4.14, 4.14, 5.898], "face": "(100)", "cells_in_the_ending": 1, "outer_planes_before_relaxing": "AlAs, InAs at 2.1 Å", "on_the_relaxed_bare_face": "each element's outermost atom lies at a depth of 0.0 Å for As, 0.8 Å for Al and 2.3 Å for In", "note": "The lattice lengths are the unstrained crystal's, and the bare levels the strained film's.", "hse06_gap_eV": 1.4, "r2scan_rvv10_gap_without_spin_orbit_coupling_eV": 1.22, "spin_orbit_coupling_included": true, "bare_ionisation_energy_eV": 5.36, "bare_electron_affinity_eV": 3.97}, "fit": "3 cells of AlInAs₂(100) on 5 of Sr₂PdO₃(001), with [010] along [010], in 70.2 Å² and 192 atoms; the film is strained by −0.6% and −3.6% in the plane and +1.3% along its normal", "values": {"valence_offset_eV": 1.33, "conduction_offset_eV": 0.7, "work_of_separation_J_per_m2": 0.81, "shortest_distance_across_A": 1.8, "interface_dipole_eV": 2.79, "alignment": "staggered (type II), with the lower conduction edge in Sr₂PdO₃ and the higher valence edge in AlInAs₂"}, "standard_errors": {}, "definitions": {"valence_offset_eV": "The film's valence edge less the substrate's.", "conduction_offset_eV": "The film's conduction edge less the substrate's.", "work_of_separation_J_per_m2": "The energy to part the interface into two relaxed slabs, with the film still strained.", "shortest_distance_across_A": "The shortest distance between an atom of the substrate and one of the film.", "interface_dipole_eV": "How far joining raises the film's levels against the substrate's, from where a common vacuum level puts them."}, "search": ["the learned potential PET-MAD, with D3's dispersion, relaxed 32 placings of 2 pairs of endings, and has a work of separation of 0.89 J/m² for this one", "Sr₂PdO₃ ends, before relaxing and in one cell of its face, in SrO, PdO at 2.0 Å", "AlInAs₂ ends, before relaxing and in one cell of its face, in AlAs, InAs at 2.1 Å", "AlInAs₂'s indices are on its ordered cell's axes, and its (100) is the (110) face of its parent zincblende"], "other_endings": ["in the same DFT with AlInAs₂ ending in InAs, AlAs at 2.1 Å, which ranks 0.18 J/m² behind: valence offset +0.92 eV, conduction offset +0.29 eV, dipole +2.26 eV and work of separation 0.63 J/m², with a bare ionisation energy of 5.24 eV for AlInAs₂ and In–O nearest across (its joined cell's furthest atom, of In, moved 0.61 Å)"], "bonding": "shortest distance across 1.80 Å (Al–O, the film's atom first); contacts within 1.17 times their covalent radii and 0.7 Å of both atoms' shortest: Al–O 2.8 per nm² at 1.80 Å, As–Sr 5.7 per nm² at 2.90–3.18 Å", "structure": {"cell_A": [[0.0, 3.992, 0.0], [-17.592, 0.0, 0.0], [0.0, 0.0, 64.0]], "symbols": "O Sr Pd O Sr O O Sr Pd O Sr O O Sr Pd O Sr O O Sr Pd O Sr O O Sr Pd O Sr O O Sr Pd O Sr O O Sr Pd O Sr O O Sr Pd O Sr O O Sr Pd O Sr O O Sr Pd O Sr O O Sr Pd O Sr O O Sr Pd O Sr O O Sr Pd O Sr O O Sr Pd O Sr O O Sr Pd O Sr O O Sr Pd O Sr O O Sr Pd O Sr O O Sr Pd O Sr O O Sr Pd O Sr O O Sr Pd O Sr O In As Al As In As Al As In As Al As In As Al As In As Al As In As Al As In As Al As In As Al As In As Al As In As Al As In As Al As In As Al As In As Al As In As Al As In As Al As In As Al As In As Al As In As Al As", "substrate_atoms": 120, "positions_from_the_learned_potential_A": [[-12.31, 2.0, 7.47], [-10.56, 3.99, 7.61], [-12.31, 1.99, 9.51], [-12.32, 3.99, 9.43], [-14.08, 3.99, 11.37], [-12.31, 1.99, 11.56], [-14.07, 3.99, 13.84], [-12.31, 2.0, 14.01], [-14.07, 3.99, 15.89], [-14.07, 2.0, 15.89], [-12.31, 2.0, 17.76], [-14.07, 3.99, 17.93], [-12.31, 2.0, 20.23], [-10.56, 0.0, 20.4], [-12.31, 2.0, 22.28], [-12.31, 3.99, 22.28], [-14.07, 3.99, 24.15], [-12.31, 2.0, 24.32], [-14.07, 0.0, 26.55], [-12.29, 2.0, 26.82], [-14.16, 0.0, 28.59], [-14.04, 2.0, 28.6], [-12.45, 2.0, 30.45], [-10.16, 3.99, 31.21], [-8.79, 2.0, 7.47], [-7.04, 3.99, 7.61], [-8.79, 1.99, 9.51], [-8.8, 3.99, 9.43], [-10.56, 3.99, 11.37], [-8.79, 1.99, 11.56], [-10.56, 3.99, 13.84], [-8.8, 2.0, 14.01], [-10.56, 3.99, 15.89], [-10.56, 2.0, 15.89], [-8.8, 2.0, 17.76], [-10.56, 3.99, 17.93], [-8.8, 2.0, 20.23], [-7.04, 0.0, 20.4], [-8.8, 2.0, 22.28], [-8.8, 3.99, 22.28], [-10.56, 3.99, 24.15], [-8.8, 2.0, 24.32], [-10.52, 0.0, 26.8], [-8.8, 2.0, 26.8], [-10.29, 0.0, 28.86], [-10.54, 2.0, 28.9], [-8.54, 1.99, 30.78], [-6.96, 0.01, 30.55], [-5.28, 2.0, 7.47], [-3.52, 3.99, 7.61], [-5.28, 1.99, 9.51], [-5.28, 3.99, 9.43], [-7.04, 3.99, 11.37], [-5.28, 1.99, 11.56], [-7.04, 3.99, 13.84], [-5.28, 2.0, 14.01], [-7.04, 3.99, 15.89], [-7.04, 2.0, 15.89], [-5.28, 2.0, 17.76], [-7.04, 3.99, 17.93], [-5.28, 2.0, 20.23], [-3.52, 0.0, 20.4], [-5.28, 2.0, 22.28], [-5.28, 3.99, 22.28], [-7.04, 3.99, 24.15], [-5.28, 2.0, 24.32], [-7.07, 0.0, 26.53], [-5.28, 1.99, 26.77], [-7.12, 0.0, 28.57], [-6.97, 2.0, 28.6], [-5.3, 2.01, 30.39], [-3.58, 0.0, 31.3], [-1.76, 2.0, 7.47], [-0.0, 3.99, 7.61], [-1.76, 1.99, 9.51], [-1.77, 3.99, 9.43], [-3.52, 3.99, 11.37], [-1.76, 1.99, 11.56], [-3.52, 3.99, 13.84], [-1.76, 2.0, 14.01], [-3.52, 3.99, 15.89], [-3.52, 2.0, 15.89], [-1.76, 2.0, 17.76], [-3.52, 3.99, 17.93], [-1.76, 2.0, 20.23], [-0.0, 0.0, 20.4], [-1.76, 2.0, 22.28], [-1.76, 3.99, 22.28], [-3.52, 3.99, 24.15], [-1.76, 2.0, 24.32], [-3.54, 0.0, 26.72], [-1.73, 2.0, 26.82], [-3.5, 0.0, 28.76], [-3.31, 2.0, 28.88], [-1.64, 1.99, 30.76], [-0.07, 3.99, 30.61], [-15.83, 2.0, 7.47], [-14.08, 3.99, 7.61], [-15.83, 1.99, 9.51], [-15.84, 3.99, 9.43], [-0.0, 3.99, 11.37], [-15.83, 1.99, 11.56], [0.0, 3.99, 13.84], [-15.83, 2.0, 14.01], [0.0, 3.99, 15.89], [0.0, 2.0, 15.89], [-15.83, 2.0, 17.76], [0.0, 3.99, 17.93], [-15.83, 2.0, 20.23], [-14.07, 0.0, 20.4], [-15.83, 2.0, 22.28], [-15.83, 3.99, 22.28], [-17.59, 3.99, 24.15], [-15.83, 2.0, 24.32], [-0.05, 0.0, 26.57], [-15.84, 2.0, 26.75], [-0.09, 3.99, 28.62], [-17.49, 2.0, 28.68], [-15.83, 2.0, 30.54], [-14.1, 0.0, 30.6], [-1.77, 2.0, 55.85], [-14.93, 0.0, 56.53], [-15.99, 0.0, 54.31], [-17.38, 2.0, 54.22], [-1.34, 2.0, 52.11], [-14.72, 0.01, 52.16], [-15.99, 0.0, 50.05], [-17.37, 2.0, 50.05], [-1.32, 2.0, 47.95], [-14.69, 0.01, 47.95], [-15.99, 0.0, 45.86], [-17.37, 2.0, 45.85], [-1.32, 2.0, 43.76], [-14.69, 0.01, 43.76], [-15.99, 0.0, 41.66], [-17.37, 2.0, 41.66], [-1.32, 2.0, 39.57], [-14.69, 0.01, 39.57], [-16.07, 0.01, 37.6], [-17.43, 2.01, 37.47], [-1.44, 2.01, 35.39], [-14.57, 0.01, 35.72], [-16.23, 0.02, 34.06], [-17.31, 2.02, 33.33], [-13.5, 2.0, 55.85], [-9.07, 0.0, 56.53], [-10.12, 0.0, 54.31], [-11.51, 2.0, 54.22], [-13.07, 2.0, 52.11], [-8.86, 0.01, 52.16], [-10.12, 0.0, 50.05], [-11.51, 2.0, 50.05], [-13.05, 2.0, 47.95], [-8.83, 0.01, 47.95], [-10.12, 0.0, 45.86], [-11.51, 2.0, 45.85], [-13.05, 2.0, 43.76], [-8.83, 0.01, 43.76], [-10.12, 0.0, 41.66], [-11.51, 2.0, 41.66], [-13.05, 2.0, 39.57], [-8.83, 0.01, 39.57], [-10.01, 0.01, 37.36], [-11.38, 2.01, 37.59], [-12.95, 2.0, 35.57], [-8.96, 0.01, 35.12], [-10.61, 0.0, 32.93], [-11.9, 2.0, 33.31], [-7.64, 2.0, 55.85], [-3.2, 0.0, 56.53], [-4.26, 0.0, 54.31], [-5.65, 2.0, 54.22], [-7.2, 2.0, 52.11], [-3.0, 0.01, 52.16], [-4.26, 0.0, 50.05], [-5.64, 2.0, 50.05], [-7.19, 2.0, 47.95], [-2.96, 0.01, 47.95], [-4.26, 0.0, 45.86], [-5.64, 2.0, 45.85], [-7.19, 2.0, 43.76], [-2.96, 0.01, 43.76], [-4.26, 0.0, 41.66], [-5.64, 2.0, 41.66], [-7.19, 2.0, 39.57], [-2.96, 0.01, 39.57], [-4.28, 0.01, 37.39], [-5.69, 2.01, 37.43], [-7.28, 2.0, 35.3], [-3.04, 0.01, 35.2], [-4.35, 0.01, 32.93], [-5.71, 2.0, 33.26]], "relaxed_positions_A": [[-12.31, 2.0, 7.47], [-10.56, 3.99, 7.61], [-12.31, 1.99, 9.51], [-12.32, 3.99, 9.43], [-14.08, 3.99, 11.37], [-12.31, 1.99, 11.56], [-14.07, 3.99, 13.84], [-12.31, 2.0, 14.01], [-14.07, 3.99, 15.89], [-14.07, 2.0, 15.89], [-12.31, 2.0, 17.76], [-14.07, 3.99, 17.93], [-12.31, 2.0, 20.23], [-10.56, 0.0, 20.4], [-12.31, 2.0, 22.28], [-12.31, 3.99, 22.28], [-14.07, 3.99, 24.15], [-12.31, 2.0, 24.32], [-14.03, 0.0, 26.54], [-12.31, 2.0, 26.83], [-14.07, 0.0, 28.58], [-14.17, 2.0, 28.6], [-12.49, 2.0, 30.48], [-10.15, 4.0, 31.16], [-8.79, 2.0, 7.47], [-7.04, 3.99, 7.61], [-8.79, 1.99, 9.51], [-8.8, 3.99, 9.43], [-10.56, 3.99, 11.37], [-8.79, 1.99, 11.56], [-10.56, 3.99, 13.84], [-8.8, 2.0, 14.01], [-10.56, 3.99, 15.89], [-10.56, 2.0, 15.89], [-8.8, 2.0, 17.76], [-10.56, 3.99, 17.93], [-8.8, 2.0, 20.23], [-7.04, 0.0, 20.4], [-8.8, 2.0, 22.28], [-8.8, 3.99, 22.28], [-10.56, 3.99, 24.15], [-8.8, 2.0, 24.32], [-10.51, 0.0, 26.82], [-8.8, 2.0, 26.82], [-10.33, 0.0, 28.89], [-10.62, 2.0, 28.85], [-8.52, 2.0, 30.8], [-6.9, 0.0, 30.55], [-5.28, 2.0, 7.47], [-3.52, 3.99, 7.61], [-5.28, 1.99, 9.51], [-5.28, 3.99, 9.43], [-7.04, 3.99, 11.37], [-5.28, 1.99, 11.56], [-7.04, 3.99, 13.84], [-5.28, 2.0, 14.01], [-7.04, 3.99, 15.89], [-7.04, 2.0, 15.89], [-5.28, 2.0, 17.76], [-7.04, 3.99, 17.93], [-5.28, 2.0, 20.23], [-3.52, 0.0, 20.4], [-5.28, 2.0, 22.28], [-5.28, 3.99, 22.28], [-7.04, 3.99, 24.15], [-5.28, 2.0, 24.32], [-7.02, 0.0, 26.52], [-5.29, 2.0, 26.76], [-6.98, 0.0, 28.57], [-7.11, 2.0, 28.65], [-5.29, 2.0, 30.41], [-3.58, 0.0, 31.3], [-1.76, 2.0, 7.47], [-0.0, 3.99, 7.61], [-1.76, 1.99, 9.51], [-1.77, 3.99, 9.43], [-3.52, 3.99, 11.37], [-1.76, 1.99, 11.56], [-3.52, 3.99, 13.84], [-1.76, 2.0, 14.01], [-3.52, 3.99, 15.89], [-3.52, 2.0, 15.89], [-1.76, 2.0, 17.76], [-3.52, 3.99, 17.93], [-1.76, 2.0, 20.23], [0.0, 0.0, 20.4], [-1.76, 2.0, 22.28], [-1.76, 3.99, 22.28], [-3.52, 3.99, 24.15], [-1.76, 2.0, 24.32], [-3.55, 0.0, 26.69], [-1.73, 2.0, 26.81], [-3.52, 0.0, 28.74], [-3.32, 2.0, 28.85], [-1.66, 2.0, 30.77], [-0.08, 3.99, 30.6], [-15.83, 2.0, 7.47], [-14.08, 3.99, 7.61], [-15.83, 1.99, 9.51], [-15.84, 3.99, 9.43], [-0.0, 3.99, 11.37], [-15.83, 1.99, 11.56], [0.0, 3.99, 13.84], [-15.83, 2.0, 14.01], [0.0, 3.99, 15.89], [0.0, 2.0, 15.89], [-15.83, 2.0, 17.76], [0.0, 3.99, 17.93], [-15.83, 2.0, 20.23], [-14.07, 0.0, 20.4], [-15.83, 2.0, 22.28], [-15.83, 3.99, 22.28], [-17.59, 3.99, 24.15], [-15.83, 2.0, 24.32], [-0.05, 0.0, 26.55], [-15.86, 2.0, 26.75], [-0.11, 3.99, 28.62], [-17.51, 2.0, 28.66], [-15.87, 2.0, 30.52], [-14.09, 0.0, 30.58], [-1.77, 2.0, 55.87], [-14.93, 0.0, 56.55], [-15.98, 0.0, 54.33], [-17.37, 2.0, 54.24], [-1.34, 2.0, 52.13], [-14.72, 0.0, 52.18], [-15.98, 0.0, 50.07], [-17.37, 2.0, 50.07], [-1.32, 2.0, 47.97], [-14.69, 0.01, 47.97], [-15.98, 0.0, 45.88], [-17.37, 2.0, 45.88], [-1.32, 2.0, 43.78], [-14.69, 0.01, 43.78], [-15.98, 0.0, 41.69], [-17.37, 2.0, 41.68], [-1.32, 2.0, 39.59], [-14.69, 0.01, 39.59], [-16.05, 0.01, 37.6], [-17.43, 2.0, 37.48], [-1.43, 2.0, 35.41], [-14.57, 0.01, 35.69], [-16.26, 0.01, 34.04], [-17.35, 2.0, 33.32], [-13.5, 2.0, 55.87], [-9.06, 0.0, 56.55], [-10.12, 0.0, 54.33], [-11.51, 2.0, 54.24], [-13.07, 2.0, 52.13], [-8.86, 0.0, 52.18], [-10.12, 0.0, 50.07], [-11.5, 2.0, 50.07], [-13.05, 2.0, 47.97], [-8.83, 0.01, 47.97], [-10.12, 0.0, 45.88], [-11.5, 2.0, 45.88], [-13.05, 2.0, 43.78], [-8.83, 0.01, 43.78], [-10.12, 0.0, 41.69], [-11.5, 2.0, 41.68], [-13.05, 2.0, 39.59], [-8.83, 0.01, 39.59], [-10.0, 0.01, 37.37], [-11.38, 2.0, 37.59], [-12.95, 2.0, 35.58], [-8.94, 0.0, 35.1], [-10.59, 0.0, 32.91], [-11.86, 2.0, 33.31], [-7.63, 2.0, 55.87], [-3.2, 0.0, 56.55], [-4.25, 0.0, 54.33], [-5.64, 2.0, 54.24], [-7.2, 2.0, 52.13], [-2.99, 0.0, 52.18], [-4.26, 0.0, 50.07], [-5.64, 2.0, 50.07], [-7.18, 2.0, 47.97], [-2.96, 0.01, 47.97], [-4.26, 0.0, 45.88], [-5.64, 2.0, 45.88], [-7.18, 2.0, 43.78], [-2.96, 0.01, 43.78], [-4.26, 0.0, 41.69], [-5.64, 2.0, 41.68], [-7.18, 2.0, 39.59], [-2.96, 0.01, 39.59], [-4.28, 0.01, 37.42], [-5.69, 2.0, 37.44], [-7.27, 2.0, 35.33], [-3.05, 0.0, 35.2], [-4.33, 0.0, 32.94], [-5.69, 2.0, 33.29]], "largest_force_eV_per_A": 0.064}, "run_times": ["structure search with the learned potential PET-MAD and D3 (192 atoms): 300 s on 16 vCPUs (AMD EPYC).", "r²SCAN+rVV10 potentials and edges of a bulk crystal in our DFT code, 2 runs (4 to 6 atoms): 4 to 5 s each on 16 vCPUs (AMD EPYC).", "HSE06 band edges of a bulk crystal in our DFT code, 2 runs (4 to 6 atoms): 7 to 12 s each on 16 vCPUs (AMD EPYC).", "r²SCAN+rVV10 relaxation of a slab in our DFT code, 5 runs (72 to 192 atoms): 82 to 1,705 s each on 16 vCPUs (Intel Xeon).", "r²SCAN+rVV10 single point of a slab in our DFT code, 5 runs (72 to 192 atoms): 88 to 1,018 s each on 16 vCPUs (Intel Xeon)."]}